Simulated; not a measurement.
{"series": "The size of S on a site of Si in crystals with a gap, at the charge +1", "what_changes": "the host", "about": "These values are gathered from the members' own records, and the series may have further members that aren't given here. A pair of members is compared in the methods that have both. The methods disagree on it if two put it in opposite orders, each by more than any stated margin, and it's otherwise too close to tell if one is within that margin. Signs are counted likewise. A percentage is null where the mean size is within the margin. Agreement between methods doesn't show that they're right.", "quantities": [{"quantity": "the relaxation volume with the Fermi level tied to the conduction band's edge, in Å³", "methods_and_checks": ["Plane-wave PAW DFT, from supercells' stresses, with each method on its own lattice. Against measurements, and as a share of their mean size, HSE06 missed the volumes of 12 dopants in Si, Ge, GaAs and diamond by 20% on average, the pressure shifts of 16 levels in Si, Ge, GaAs and InP by 19%, and the traceless dipoles of 6 defects in Si and diamond by 26%, with every clear sign right. Most of those levels' shifts are largely the band's own. No other host was checked, and so no oxide or nitride."], "members": [{"member": "4H-SiC", "note": "The search met a lower arrangement of the same atoms, as another defect or with the host rebuilt, so this one is only metastable.", "HSE06": 1.9, "DD-r²SCAN": 2.3, "r²SCAN": 2.3}, {"member": "SiGe ordered as zinc blende", "HSE06": 1.4, "DD-r²SCAN": 1.8, "r²SCAN": 2.0}, {"member": "silicon", "HSE06": -3.2, "DD-r²SCAN": -2.7, "r²SCAN": -2.7}], "agreement": {"margin": 0.7, "all methods": {"on_each_member's_sign": {"agree": 3, "disagree": 0}, "on_each_pair's_order": {"agree": 2, "disagree": 0, "too_close_to_tell": 1}}, "DD-r²SCAN against HSE06": {"on_each_member's_sign": {"agree": 3, "disagree": 0}, "on_each_pair's_order": {"agree": 2, "disagree": 0, "too_close_to_tell": 1}, "mean_difference": 0.433, "mean_absolute_difference_as_percent_of_the_mean_size": 20.0, "mean_absolute_difference_in_changes_between_members_as_percent_of_their_mean_size": 2.0}, "r²SCAN against HSE06": {"on_each_member's_sign": {"agree": 3, "disagree": 0}, "on_each_pair's_order": {"agree": 2, "disagree": 0, "too_close_to_tell": 1}, "mean_difference": 0.5, "mean_absolute_difference_as_percent_of_the_mean_size": 23.1, "mean_absolute_difference_in_changes_between_members_as_percent_of_their_mean_size": 3.9}}}]}